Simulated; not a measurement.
{"formula": "Y6Mn2Ga", "space_group": "Immm", "property": "altermagnetism and spin splitting", "method": {"name": "r²SCAN", "program": "dft", "known_error": "Its classing of a given order agreed with a second analysis for all 137 antiferromagnets in our tests, so it is as sure as the calculated order and structure."}, "notes": ["These values belong to the calculated collinear order, which may well not be the real one, and another order would have others.", "The remaining notes are on the crystal's structure and ground state.", "A non-collinear magnetic order, of which none was calculated, may be lower.", "r²SCAN can give a metal moments that are too large, or that the real one lacks, and can choose the wrong order."], "caution": "The crystal's structure or ground state is in some doubt; see the notes after the results.", "values": {"is_altermagnet": false, "largest_spin_moment_within_a_sphere_μB": 3.63}, "structure": {"cell": {"a": 9.696, "b": 9.988, "c": 9.922}, "sites": [["Y", "8l", 0, 0.2185, 0.1779], ["Y", "8m", 0.2994, 0, 0.2433], ["Y", "8n", 0.3197, 0.2697, 0], ["Mn", "4e", 0.1301, 0, 0], ["Mn", "4i", 0, 0, 0.3706], ["Ga", "2b", 0, 0.5, 0.5], ["Ga", "2d", 0.5, 0, 0.5]], "relaxed_in": "r²SCAN", "starting_structure": "a guess, made by putting other elements into another crystal's structure, and relaxing or resizing it with learned potentials"}, "ground_state": {"method": "r²SCAN", "program": "dft", "energy_above_hull_meV_per_atom": 81, "magnetic_order": "antiferromagnetic", "kind_of_order_is_decided_in_this_method": false}, "notes_on_the_results": {"notes": ["In the calculated order, spins are opposed in all of the Mn1–Mn1 pairs at 2.52 Å and in none of the Mn2–Mn2 pairs at 2.57 Å. An element's sites are numbered as they come in the structure. The real crystal's pattern can be another.", "It isn't an altermagnet, since a translation takes one spin's atoms to the other's, which makes the two spins' bands the same at every k-point. None of the orders that were searched is one.", "The remaining notes are on the crystal's structure and ground state.", "The magnetic order is undecided, since the lowest states are too close to rank with confidence.", "In its magnetic order, a distortion shifts atoms by up to 0.03 Å, which is averaged out in the structure that is given."]}}